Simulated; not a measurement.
{"property": "nucleation of a metal on a surface: a small cluster, flat against heaped", "metal": "Sn", "atoms": 5, "substrate": "α-cristobalite SiO₂(101) with 2.4 OSiMe₃ and 2.4 OH per nm²", "series": ["Sn clusters on α-cristobalite SiO₂(101) with 2.4 OSiMe₃ and 2.4 OH per nm², by the number of atoms", "Clusters of 5 atoms on α-cristobalite SiO₂(101) with 2.4 OSiMe₃ and 2.4 OH per nm², by the metal", "Clusters of 5 Sn atoms, by the substrate"], "slab": "The slab was cut from the bulk crystal, with two sheets of tetrahedra. Its lowest layers are held at the bulk's places, and their cut bonds are capped with H. Its top was annealed with the learned potential PET-MAD-S 1.6, and r²SCAN+rVV10 then chose among several forms. SiMe₃ took the place of H in half of the silanols. Its cell has 160 atoms. The groups are crowded, and this is one of several ways to place them.", "method": "Plane-wave PAW DFT, with a dipole correction, a 2×2 k-mesh and 0.03 eV of Gaussian smearing, from which the energies are extrapolated to none. r²SCAN+rVV10 (cutoff 570 eV) chose the structures. PBEsol (510 eV) and rev-vdW-DF2 (510 eV) relaxed those again wherever they give a value, with no wider search. All are on r²SCAN+rVV10's lattice. In the DFT code each final energy had a search for lower electronic states with collinear spins, which doesn't try every magnetic order. There is no spin–orbit, zero-point or thermal term, and no vibrations were calculated. The free atom is in each method's lowest state, which needn't be the real atom's.", "search": "The learned potentials PET-MAD-S v1.6.0 and PET-OMat-S v1.0.0 (with D3) and a third one relaxed 610 random, grown and altered starts, some of them as deep as the lone adatom, and any that split or came within 4.3 Å of its periodic image was dropped. r²SCAN+rVV10 at 450 eV on a 1×1 k-mesh shifted off Γ began to relax 26 of their low structures, and went on with 6, of which 3 had the full settings. A potential also chose some of the relaxations' steps, but every structure here ends on DFT's own forces (at most 0.06 eV/Å, or 0.08 in the other relaxed methods).", "definitions": "A cluster is heaped if an atom sits on top of others, or stands over 1.2 Å above one and clearly further from the slab, so an upright one counts. Any other is called flat, and can be tilted, puckered or even three-dimensional. Either may be a saddle. One under which a bond of the slab has parted counts apart, as reacted. Reactions, alloying and defects weren't searched for. But for their difference, the energies are of the lower of flat and heaped, and a positive binding is a gain.", "known_errors": "This method missed our own marks against measurements. In r²SCAN+rVV10, dimers' binding on metals had a median error of 47% (0.09 eV; always guessing the measured median gives 34%), too strong in 6 of 14, with the right sign in 10 of 11 changes over 0.1 eV. Lone atoms' binding, nearly all on metals, had a median error of 26% (0.53 eV; always guessing the measured median gives 15%), too strong in 21 of 26, with the right sign in 48 of 62 changes over 0.1 eV. Whether the flat cluster of six is the lower gave the observed wetting in 50 of 59 pairs, and wrongly said 'wets' in 9 and 'does not wet' in 0, while guessing that metals alone are wetted gets 50. No nitride, silica or passivated face was among these. A search of twice the effort from another seed, on 25 random pairs of this sort, ended over 0.1 eV lower for 8 of 129 structures and as much higher for 1 (by at most 1.2 eV, or 11% of that one's binding against free atoms). It found 6 forms that the first hadn't, and missed 3. With a denser mesh (and a metal one layer thicker) or a wider sheet, the binding per atom of 12 clusters of four against free atoms moved by at most 0.09 eV (2%). Heaped less flat moved by at most 0.11 eV (10% of its mean size), but for one case whose new search missed the lowest heap, by 2.0 eV.", "doubts": ["Some of these results are doubtful; see the notes after them."], "note": "Its flat form's atoms differ in height by 1.8 Å, so that form isn't a level layer. Its heaped form reaches 1.7 Å deeper than the flat one, into the surface or a hollow of it, and so isn't a mound on top.", "energies_eV": {"heaped less flat, for the whole cluster (positive if flat is lower)": {"r²SCAN+rVV10": -0.66, "rev-vdW-DF2": -0.58}, "binding per atom, against lone adatoms": {"r²SCAN+rVV10": 1.9, "PBEsol": 2.19, "rev-vdW-DF2": 1.96}, "binding of the last atom, against a lone adatom": {"r²SCAN+rVV10": 2.61, "PBEsol": 2.96, "rev-vdW-DF2": 2.6}, "binding per atom, against free atoms": {"r²SCAN+rVV10": 2.59, "PBEsol": 2.73, "rev-vdW-DF2": 2.57}, "binding against two clusters, of 3 and 2 atoms": {"r²SCAN+rVV10": 3.81, "PBEsol": 4.27, "rev-vdW-DF2": 3.67}}, "agreement_on_the_sign": {"heaped less flat, for the whole cluster (positive if flat is lower)": "all 2 methods agree", "binding per atom, against lone adatoms": "all 3 methods agree"}, "changes_of_form": ["In PBEsol the flat cluster became heaped."], "structures_in_r²SCAN+rVV10": {"surface_cell_ang": [[12.86, 0.0], [-2.05, 12.69]], "flat": {"shape": "three-dimensional", "raised_atoms": 0, "distances_between_neighbours_ang": [2.77, 2.77, 2.81, 2.82, 2.87, 3.05, 3.34, 3.47], "each_atom's_nearest_in_the_slab_ang": ["H 3.03, H 3.18", "H 3.40", "H 3.43", "H 3.66", "H 3.32"], "heights_over_the_clean_slab's_highest_atom_but_H_ang": [2.93, 1.66, 1.36, 3.2, 3.08], "largest_move_of_a_slab_atom_but_H_ang": 0.27, "bader_charge_e": 0.09, "atoms'_Hirshfeld_moments_muB": [0.0, 0.0, 0.0, 0.0, 0.0], "moment_of_the_cell_muB": 0.0, "highest_filled_and_lowest_empty_level_on_the_mesh_from_the_vacuum_eV": [-4.84, -3.5], "binding_within_the_cluster_lifted_off_and_frozen_eV": 11.83, "binding_of_that_frozen_cluster_to_the_slab_eV": 0.45, "distance_to_its_periodic_image_ang": 8.4, "atoms_from_its_middle_ang": ["Sn 0.98 2.00 0.49", "Sn 1.35 -0.48 -0.79", "Sn -1.39 1.63 -1.09", "Sn -1.28 -0.45 0.75", "Sn 0.34 -2.70 0.64"], "nearest_slab_atoms_ang": ["H 2.04 4.08 -1.44", "H 1.91 2.65 -2.48", "H -1.03 -4.68 -1.65", "H -0.25 -1.97 -3.40", "H 1.93 -3.51 -2.30", "H -2.79 -1.16 -2.51", "H -0.67 3.92 -3.58"]}, "heaped": {"shape": "three-dimensional", "raised_atoms": 3, "distances_between_neighbours_ang": [2.8, 2.81, 2.81, 2.81, 2.81, 2.81, 3.56, 3.73, 3.76, 3.78], "each_atom's_nearest_in_the_slab_ang": ["H 3.34", "H 3.33", "H 3.02, H 3.10, H 3.25, H 3.36", "H 3.66", "H 3.23"], "heights_over_the_clean_slab's_highest_atom_but_H_ang": [1.27, 2.6, -0.33, 2.24, 2.97], "largest_move_of_a_slab_atom_but_H_ang": 0.62, "bader_charge_e": 0.11, "atoms'_Hirshfeld_moments_muB": [0.0, 0.0, 0.0, 0.0, 0.0], "moment_of_the_cell_muB": 0.0, "highest_filled_and_lowest_empty_level_on_the_mesh_from_the_vacuum_eV": [-5.17, -3.36], "binding_within_the_cluster_lifted_off_and_frozen_eV": 12.38, "binding_of_that_frozen_cluster_to_the_slab_eV": 0.55, "distance_to_its_periodic_image_ang": 10.0, "atoms_from_its_middle_ang": ["Sn 1.52 -0.79 -0.48", "Sn -0.71 -1.86 0.85", "Sn -0.44 0.44 -2.08", "Sn -1.51 0.81 0.49", "Sn 1.14 1.40 1.22"], "nearest_slab_atoms_ang": ["H -0.50 3.36 -2.85", "H -0.28 -2.59 -2.73", "H 2.27 2.39 -1.65", "H -2.80 -1.78 -1.74", "H 3.97 0.81 -2.10", "H 2.31 3.90 -0.74", "H -2.26 -3.47 -1.73", "H 1.79 -4.09 -1.46", "H -3.63 -2.97 -0.73", "H 1.62 0.62 -4.91"]}}, "lone_adatom": {"binding_against_the_free_atom_eV": {"r²SCAN+rVV10": 0.69, "PBEsol": 0.54, "rev-vdW-DF2": 0.61}, "in_r²SCAN+rVV10": {"each_atom's_nearest_in_the_slab_ang": ["O 2.50"], "heights_over_the_clean_slab's_highest_atom_but_H_ang": [-1.55], "largest_move_of_a_slab_atom_but_H_ang": 0.31, "bader_charge_e": 0.13, "atoms'_Hirshfeld_moments_muB": [1.5], "moment_of_the_cell_muB": 2.0, "highest_filled_and_lowest_empty_level_on_the_mesh_from_the_vacuum_eV": [-3.67, -2.27]}}, "free_atom's_unpaired_electrons": {"r²SCAN+rVV10": 2.0, "PBEsol": 2.0, "rev-vdW-DF2": 2.0, "HSE06+D3(BJ)": 2.0}, "clean_slab_in_r²SCAN+rVV10": {"band_edges_from_the_vacuum_on_a_2x2_mesh_through_Gamma_eV": [-6.86, -0.93]}, "other_runs": "Those of the lone adatom, the clean slab and the other references are in this pair's record of two atoms, and each smaller cluster's in its own.", "notes_on_the_results": {"doubts": ["The lone adatom lies 1.6 Å below the slab's highest atom but H, and so in the surface or a hollow of it.", "Under the heaped cluster of 4, a slab atom over 4.5 Å away moved by 0.9 Å, so its energy may include a change of the surface itself.", "Under the heaped cluster, a slab atom over 4.5 Å away moved by 0.5 Å, so its energy may include a change of the surface itself.", "In r²SCAN+rVV10 the lone adatom has sunk into the surface, while 4 of the 5 atoms of the cluster that the energies use lie over 1.5 Å higher. So its bindings against lone adatoms include the cost of bringing those up, and don't say how atoms bind when they meet on top of the surface.", "The lowest cluster of 2 lies at another depth than this size's, by over 1.5 Å. So a binding that counts from such a one includes a change of place, and can be large and of either sign.", "The program questioned the state or energy of the free atom in PBEsol (fractionally_occupied_shell) and the free atom in rev-vdW-DF2 (fractionally_occupied_shell)."]}, "run_times": ["relaxations with a learned potential, and not DFT, 5 runs (165 atoms): 1 to 32 s each on one shared H100.", "search for a cluster's structures on the learned potential PET-MAD-S v1.6.0 (165 atoms): 1,359 s on 8 vCPUs (AMD EPYC).", "search for a cluster's structures on the learned potential PET-OMat-S v1.0.0 (165 atoms): 2,708 s on 8 vCPUs (AMD EPYC).", "r²SCAN+rVV10 points of a first look at a cluster, in the DFT code, 8 runs (165 atoms): 12 to 15 s each on one H100.", "r²SCAN+rVV10 points of a first look at a cluster (first steps chosen on PET-MAD-S v1.6.0, corrected to them), in the DFT code, 10 runs (165 atoms): 22 to 39 s each on one H100.", "r²SCAN+rVV10 points of a first look at a cluster (first steps chosen on PET-OMat-S v1.0.0, corrected to them), in the DFT code, 8 runs (165 atoms): 19 to 23 s each on one H100.", "r²SCAN+rVV10 points that relax a cluster, in the DFT code, 5 runs (165 atoms): 12 to 22 s each on one H100.", "r²SCAN+rVV10 points that relax a cluster, with the search for lower states, in the DFT code, 3 runs (165 atoms): 21 to 22 s each on one H100.", "search for a cluster's structures at the lone adatom's depth, on the learned potential PET-MAD-S v1.6.0, 2 runs (165 atoms): 589 to 625 s each on 16 vCPUs (AMD EPYC).", "search for a cluster's structures at the lone adatom's depth, on the learned potential PET-OMat-S v1.0.0, 2 runs (165 atoms): 606 to 752 s each on 16 vCPUs (AMD EPYC).", "r²SCAN+rVV10 points that relax a cluster (first steps chosen on PET-MAD-S v1.6.0, corrected to them), in the DFT code (165 atoms): 16 s on one H100.", "PBEsol points that relax a cluster, with the search for lower states, in the DFT code, 2 runs (165 atoms): 21 to 27 s each on one H100.", "rev-vdW-DF2 points that relax a cluster, with the search for lower states, in the DFT code, 2 runs (165 atoms): 22 to 29 s each on one H100.", "r²SCAN+rVV10 single points of a cluster lifted off its slab, with the search for lower states, in the DFT code, 2 runs (5 atoms): 10 s each on one H100."]}